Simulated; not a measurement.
{"subject": "Diffusion of Si along the Σ9 (221)[1-10] symmetric tilt boundary of Cu (fcc)", "series": ["Solutes and the host's own atoms diffusing along the Σ9 (221)[1-10] symmetric tilt boundary of Cu (fcc), in which the moving element changes", "Diffusion of Si along grain boundaries of Cu (fcc), in which the boundary changes", "Diffusion of Si along the Σ9 (221)[1-10] symmetric tilt boundary of metals, in which the host changes"], "method": "Plane-wave PAW r²SCAN, at a cutoff of 450 eV, with no spin–orbit coupling, zero-point energy, tunnelling or entropy. The periodic cell has 160 sites and one defect, 9.1 Å from its images. Its size is fixed, as are the atoms at its second boundary, 12.2 Å away. The perfect crystal's cell has 108 sites, and meshes that are about as dense. A learned potential proposed the defect's forms and the hops between them, some of several atoms at once, within about 4.5 Å of the boundary. An optimiser of ours then relaxed on r²SCAN's forces the forms that might be lowest, and the forms and saddles of the lowest routes, aiming at 0.03 eV/Å, on 5 k-points and with a Gaussian smearing of 0.25 eV. Those runs had no spin. It passed by those of the host's hops that the potential, corrected by the case's DFT results, put about 0.3 eV or more under their route's top. Hops in which atoms pass from site to site in a ring round the cell were left out. Each relaxed hop was traced from end to end, in steps that move no atom by more than about 1 Å, so a short one may have no points but its ends and its top. No frequencies were calculated. Each energy is a single point on 31 k-points, with a search for lower electronic states, extrapolated from a smearing of 0.15 eV. There the program solves a few k-points and interpolates to the rest, and the search's trials take a coarser mesh. The other methods are such single points on r²SCAN's deciding structures, on 31 k-points, scaled to their own volume of Cu: PBEsol (360 eV, lengths × 0.9964) and RPBE (360 eV, lengths × 1.0269). Lengths, charges and moments are r²SCAN's. A route is a chain of hops that carries Si on without end, at least partly along the named direction, and its migration barrier is its highest point over that defect's lowest form. A guest and its vacancy or extra atom travel together, within about half the cell's width, so routes on which they part are left out. Each activation energy counts from the lowest state in its own cell, so where the boundary binds the mover it can have a higher one than the crystal and still carry more. An activation energy adds the cost of forming that defect from the lowest state of Si in the same cell, with the host's atoms taken from or given to the perfect crystal.", "known_errors": "In random cases without a gap, a second search, twice as hard and on another potential, changed the easiest direction's value by 0.03 eV on average (2% of the mean value), and by over 0.1 eV in 4 of 32, and the other direction's by 0.02 eV on average (1% of the mean value), and by over 0.1 eV in 3 of 32. In tests, mostly of metals' grain boundaries, a new search in a cell of about twice the area changed the easiest direction's value by 0.15 eV on average (8% of the mean value), and by over 0.1 eV in 7 of 12, and the other direction's by 0.13 eV on average (6% of the mean value), and by over 0.1 eV in 3 of 11. One ordered boundary or interface at 0 K isn't a real one, which is more disordered and has many routes.", "lab_check": "This sort missed its lab check, of activation energies in metals. Differences between guests in one metal were off by 0.41 eV, or 148% of their measured size. Differences between metals' self-diffusion were off by 0.50 eV, or 54% of their measured size. Most guests' measurements are of the triple product, which includes segregation, and were compared with the route's top over the guest in the perfect crystal. The median of three of our higher-energy boundaries stood for a polycrystal. Each was taken in its easiest direction, though a real polycrystal needs the harder ones too.", "clean_boundary": {"method": "r²SCAN", "crystal": "fcc", "sigma": 9, "disorientation_deg": 38.94, "energy_J_m2": 0.876, "excess_volume_A": 0.25, "work_of_separation_J_m2": 2.66, "roomiest_hole_radius_A": 1.96, "roomiest_hole_radius_in_the_bulk_A": 1.79, "repeat_in_coincidence_cells": 1, "found_by": "A search of 1,177 trials on interatomic potentials, ranked by the learned PET-MAD, varied the grains' slide, the boundary's number of atoms and its repeat, at the crystal's composition. r²SCAN relaxed the lowest candidates, and this is the lowest of those that ended soundly, or the simplest that ties with it."}, "doubts": ["Some of these results are doubtful; see the notes after them."], "in_the_perfect_crystal": [{"defect": "Si on a site", "searched": {"PET-MAD": {"starts": 5, "forms": 1}, "r²SCAN": {"forms": 1}}, "forms": [{"form": "A", "Si": {"neighbours_A": {"Cu": [2.52, 2.52, 2.52, 2.52, 2.52, 2.52, 2.52, 2.52, 2.52, 2.52, 2.52, 2.52]}, "next_atom_beyond_those_A": 3.6, "Voronoi_volume_A3": 11.3, "from_the_nearest_Cu_site_A": 0.0, "Bader_charge_e": 0.1}, "over_the_lowest_form_eV": {"r²SCAN": 0.0}}], "lowest_form_over_the_lowest_state_of_Si_here_eV": {"r²SCAN": 0.0, "PBEsol": 0.0, "RPBE": 0.0}}, {"defect": "Si in place of Cu, with one Cu vacancy", "searched": {"PET-MAD": {"starts": 20, "forms": 6, "paths": 10}, "r²SCAN": {"forms": 3, "paths": 2}}, "forms": [{"form": "A", "Si": {"neighbours_A": {"Cu": [2.48, 2.48, 2.48, 2.48, 2.51, 2.52, 2.52, 2.52, 2.52, 2.52, 2.53]}, "next_atom_beyond_those_A": 3.58, "Voronoi_volume_A3": 11.9, "from_the_nearest_Cu_site_A": 0.01, "Bader_charge_e": 0.11}, "emptiest_Cu_site_before_it_was_emptied": {"neighbours_A": {"Cu": [2.53, 2.53, 2.53, 2.53, 2.53, 2.53, 2.53, 2.53, 2.53, 2.53, 2.53, 2.53]}, "next_atom_beyond_those_A": 3.58, "Voronoi_volume_A3": 11.4}, "nearest_atom_to_that_site_now_A": 2.47, "Si_to_that_A": 2.52, "over_the_lowest_form_eV": {"r²SCAN": 0.0}}, {"form": "B", "Si": {"neighbours_A": {"Cu": [2.5, 2.5, 2.5, 2.5, 2.51, 2.51, 2.52, 2.52, 2.53, 2.53, 2.53, 2.53]}, "next_atom_beyond_those_A": 3.6, "Voronoi_volume_A3": 11.3, "from_the_nearest_Cu_site_A": 0.03, "Bader_charge_e": 0.09}, "emptiest_Cu_site_before_it_was_emptied": {"neighbours_A": {"Cu": [2.53, 2.53, 2.53, 2.53, 2.53, 2.53, 2.53, 2.53, 2.53, 2.53, 2.53, 2.53]}, "next_atom_beyond_those_A": 3.58, "Voronoi_volume_A3": 11.4}, "nearest_atom_to_that_site_now_A": 2.49, "Si_to_that_A": 3.54, "over_the_lowest_form_eV": {"r²SCAN": 0.04}}], "lowest_form_over_the_lowest_state_of_Si_here_eV": {"r²SCAN": 1.04, "PBEsol": 1.14, "RPBE": 0.91}, "main_hops": [{"hop": 1, "between_forms": ["A", "A"], "atoms_that_move_A": [["Cu", 2.42]], "Cu_at_the_top": {"neighbours_A": {"Si": [2.29], "Cu": [2.33, 2.35, 2.36, 2.67, 2.67, 2.76, 2.76]}, "next_atom_beyond_those_A": 3.26, "Voronoi_volume_A3": 14.3, "Bader_charge_e": 0.02}, "top_over_its_two_ends_eV": {"r²SCAN": [0.69, 0.69]}, "top_over_the_lowest_form_eV": {"r²SCAN": 0.69}}, {"hop": 2, "between_forms": ["A", "A"], "atoms_that_move_A": [["Si", 2.52]], "Si_at_the_top": {"neighbours_A": {"Cu": [2.28, 2.29, 2.29, 2.29, 2.72, 2.72, 2.72, 2.73]}, "next_atom_beyond_those_A": 3.33, "Voronoi_volume_A3": 14.1, "Bader_charge_e": 0.31}, "top_over_its_two_ends_eV": {"r²SCAN": [0.77, 0.77]}, "top_over_the_lowest_form_eV": {"r²SCAN": 0.77}}], "lowest_route_in_any_direction": {"hops_in_a_repeat": 4, "repeat_A": 2.53, "highest_hop": 2, "migration_barrier_eV": {"r²SCAN": 0.77, "PBEsol": 0.73, "RPBE": 0.65}}}, {"defect": "Si as an interstitial, or on a site beside an interstitial Cu atom", "not_calculated": "The learned potential put this defect's forms, and any routes that it found, over 1 eV above another's."}], "at_the_boundary": [{"defect": "Si on a site", "searched": {"PET-MAD": {"starts": 23, "forms": 7}, "r²SCAN": {"forms": 1}}, "forms": [{"form": "A", "Si": {"height_A": 0.55, "neighbours_A": {"Cu": [2.33, 2.4, 2.4, 2.41, 2.46, 2.47, 2.47, 2.47, 2.53, 2.54]}, "next_atom_beyond_those_A": 3.49, "Voronoi_volume_A3": 11.3, "from_the_nearest_Cu_site_A": 0.06, "Bader_charge_e": 0.13}, "over_the_lowest_form_eV": {"r²SCAN": 0.0}}], "lowest_form_over_the_lowest_state_of_Si_here_eV": {"r²SCAN": 0.0, "PBEsol": 0.0, "RPBE": 0.0}}, {"defect": "Si in place of Cu, with one Cu vacancy", "searched": {"PET-MAD": {"starts": 178, "forms": 151, "paths": 145}, "r²SCAN": {"forms": 12, "paths": 9, "further_tops_looked_at": 9}}, "forms": [{"form": "A", "Si": {"height_A": 0.54, "neighbours_A": {"Cu": [2.3, 2.36, 2.38, 2.4, 2.41, 2.42, 2.43, 2.45, 2.49]}, "next_atom_beyond_those_A": 3.16, "Voronoi_volume_A3": 11.3, "from_the_nearest_Cu_site_A": 0.09, "Bader_charge_e": 0.16}, "emptiest_Cu_site_before_it_was_emptied": {"height_A": 0.54, "neighbours_A": {"Cu": [2.36, 2.45, 2.46, 2.46, 2.47, 2.47, 2.49, 2.49, 2.53, 2.53]}, "next_atom_beyond_those_A": 3.46, "Voronoi_volume_A3": 11.7}, "nearest_atom_to_that_site_now_A": 1.63, "Si_to_that_A": 2.61, "host_atoms_well_off_their_sites": 1, "over_the_lowest_form_eV": {"r²SCAN": 0.0}}, {"form": "B", "Si": {"height_A": 1.13, "neighbours_A": {"Cu": [2.36, 2.43, 2.44, 2.44, 2.46, 2.48, 2.52, 2.52, 2.54, 2.56]}, "next_atom_beyond_those_A": 3.18, "Voronoi_volume_A3": 12.0, "from_the_nearest_Cu_site_A": 0.09, "Bader_charge_e": 0.17}, "emptiest_Cu_site_before_it_was_emptied": {"height_A": 0.54, "neighbours_A": {"Cu": [2.36, 2.45, 2.46, 2.46, 2.47, 2.47, 2.49, 2.49, 2.53, 2.53]}, "next_atom_beyond_those_A": 3.46, "Voronoi_volume_A3": 11.7}, "nearest_atom_to_that_site_now_A": 1.61, "Si_to_that_A": 4.32, "host_atoms_well_off_their_sites": 1, "over_the_lowest_form_eV": {"r²SCAN": 0.4}}, {"form": "C", "Si": {"height_A": 0.12, "neighbours_A": {"Cu": [2.53, 2.54, 2.56, 2.56, 2.6, 2.6, 2.68, 2.69, 2.7, 2.95, 2.96]}, "next_atom_beyond_those_A": 3.24, "Voronoi_volume_A3": 14.5, "from_the_nearest_Cu_site_A": 1.01, "Bader_charge_e": 0.1}, "emptiest_Cu_site_before_it_was_emptied": {"height_A": 0.54, "neighbours_A": {"Cu": [2.36, 2.45, 2.46, 2.46, 2.47, 2.47, 2.49, 2.49, 2.53, 2.53]}, "next_atom_beyond_those_A": 3.46, "Voronoi_volume_A3": 11.7}, "nearest_atom_to_that_site_now_A": 1.51, "Si_to_that_A": 1.51, "over_the_lowest_form_eV": {"r²SCAN": 0.55}}], "lowest_form_over_the_lowest_state_of_Si_here_eV": {"r²SCAN": 0.54, "PBEsol": 0.55, "RPBE": 0.43}, "main_hops": [{"hop": 1, "between_forms": ["one that isn't listed", "one that isn't listed"], "atoms_that_move_A": [["Cu", 2.38]], "Cu_at_the_top": {"height_A": 0.86, "neighbours_A": {"Si": [2.28], "Cu": [2.39, 2.41, 2.42, 2.42]}, "next_atom_beyond_those_A": 2.81, "Voronoi_volume_A3": 14.6, "Bader_charge_e": -0.0}, "top_over_the_lowest_form_eV": {"r²SCAN": 0.51}}, {"hop": 2, "between_forms": ["A", "A"], "atoms_that_move_A": [["Si", 2.69]], "Si_at_the_top": {"height_A": 0.65, "neighbours_A": {"Cu": [2.22, 2.23, 2.28, 2.4, 2.4, 2.51, 2.51]}, "next_atom_beyond_those_A": 3.15, "Voronoi_volume_A3": 12.6, "Bader_charge_e": 0.29}, "top_over_its_two_ends_eV": {"r²SCAN": [0.59, 0.59]}, "top_over_the_lowest_form_eV": {"r²SCAN": 0.59}}, {"hop": 3, "between_forms": ["C", "B"], "atoms_that_move_A": [["Cu", 2.42], ["Cu", 1.64], ["Si", 1.09]], "Si_at_the_top": {"height_A": 0.15, "neighbours_A": {"Cu": [2.5, 2.52, 2.52, 2.54, 2.55, 2.56, 2.66, 2.68, 2.69, 2.71, 2.92]}, "next_atom_beyond_those_A": 3.21, "Voronoi_volume_A3": 13.5, "Bader_charge_e": 0.09}, "top_over_its_two_ends_eV": {"r²SCAN": [0.3, 0.44]}, "top_over_the_lowest_form_eV": {"r²SCAN": 0.84}}], "lowest_route_along_[1-10]": {"hops_in_a_repeat": 4, "repeat_A": {"[1-10]": 2.53, "[11-4]": 0.0}, "highest_hop": 2, "migration_barrier_eV": {"r²SCAN": 0.59, "PBEsol": 0.58, "RPBE": 0.51}}, "lowest_route_along_[11-4]": {"hops_in_a_repeat": 20, "repeat_A": {"[1-10]": 2.53, "[11-4]": 7.59}, "highest_hop": 3, "migration_barrier_eV": {"r²SCAN": 0.84, "PBEsol": 0.8, "RPBE": 0.8}}}, {"defect": "Si as an interstitial, or on a site beside an interstitial Cu atom", "searched": {"PET-MAD": {"starts": 153, "forms": 47, "paths": 1311}, "r²SCAN": {"forms": 5, "paths": 4, "further_tops_looked_at": 16}}, "forms": [{"form": "A", "Si": {"height_A": 0.47, "neighbours_A": {"Cu": [2.18, 2.25, 2.25, 2.26, 2.33, 2.33, 2.33, 2.34]}, "next_atom_beyond_those_A": 3.12, "Voronoi_volume_A3": 10.2, "from_the_nearest_Cu_site_A": 1.84, "Bader_charge_e": 0.42}, "over_the_lowest_form_eV": {"r²SCAN": 0.0}}, {"form": "B", "Si": {"height_A": 0.62, "neighbours_A": {"Cu": [2.25, 2.33, 2.34, 2.39, 2.46, 2.49, 2.52, 2.6, 2.6, 2.8, 2.92]}, "next_atom_beyond_those_A": 3.33, "Voronoi_volume_A3": 11.5, "from_the_nearest_Cu_site_A": 0.17, "Bader_charge_e": 0.25}, "Cu_atom_farthest_off_a_site": {"height_A": 0.46, "neighbours_A": {"Cu": [2.24, 2.24, 2.31, 2.34, 2.34, 2.41, 2.45], "Si": [2.25]}, "next_atom_beyond_those_A": 2.88, "Voronoi_volume_A3": 10.5, "from_the_nearest_Cu_site_A": 1.82}, "Si_to_that_A": 2.25, "host_atoms_well_off_their_sites": 1, "over_the_lowest_form_eV": {"r²SCAN": 0.34}}], "lowest_form_over_the_lowest_state_of_Si_here_eV": {"r²SCAN": 0.74, "PBEsol": 0.76, "RPBE": 0.57}, "main_hops": [{"hop": 1, "between_forms": ["A", "A"], "atoms_that_move_A": [["Si", 2.57]], "Si_at_the_top": {"height_A": 0.75, "neighbours_A": {"Cu": [2.24, 2.25, 2.28, 2.31, 2.31, 2.31]}, "next_atom_beyond_those_A": 2.57, "Voronoi_volume_A3": 10.9, "Bader_charge_e": 0.34}, "top_over_its_two_ends_eV": {"r²SCAN": [0.49, 0.49]}, "top_over_the_lowest_form_eV": {"r²SCAN": 0.49}}, {"hop": 2, "between_forms": ["B", "one that isn't listed"], "atoms_that_move_A": [["Cu", 2.13], ["Cu", 1.98], ["Cu", 1.79]], "Cu_at_the_top": {"height_A": 1.58, "neighbours_A": {"Cu": [2.28, 2.33, 2.37, 2.37, 2.37, 2.55, 2.58, 2.59, 2.67], "Si": [2.65]}, "next_atom_beyond_those_A": 3.01, "Voronoi_volume_A3": 11.4, "Bader_charge_e": -0.03}, "top_over_the_lowest_form_eV": {"r²SCAN": 0.69}}, {"hop": 3, "between_forms": ["A", "B"], "atoms_that_move_A": [["Si", 2.23], ["Cu", 2.07]], "Si_at_the_top": {"height_A": 0.46, "neighbours_A": {"Cu": [2.19, 2.21, 2.34, 2.38, 2.45, 2.46, 2.48, 2.62]}, "next_atom_beyond_those_A": 2.89, "Voronoi_volume_A3": 11.4, "Bader_charge_e": 0.35}, "top_over_its_two_ends_eV": {"r²SCAN": [0.71, 0.37]}, "top_over_the_lowest_form_eV": {"r²SCAN": 0.71}}, {"hop": 4, "between_forms": ["A", "one that isn't listed"], "atoms_that_move_A": [["Cu", 2.03], ["Si", 1.98]], "Si_at_the_top": {"height_A": 0.02, "neighbours_A": {"Cu": [2.24, 2.27, 2.29, 2.32, 2.36, 2.48, 2.61, 2.79]}, "next_atom_beyond_those_A": 2.87, "Voronoi_volume_A3": 11.8, "Bader_charge_e": 0.32}, "top_over_the_lowest_form_eV": {"r²SCAN": 0.72}}], "lowest_route_along_[1-10]": {"hops_in_a_repeat": 1, "repeat_A": {"[1-10]": 2.53, "[11-4]": 0.0}, "highest_hop": 1, "migration_barrier_eV": {"r²SCAN": 0.49, "PBEsol": 0.45, "RPBE": 0.47}}, "lowest_route_along_[11-4]": {"hops_in_a_repeat": 6, "repeat_A": {"[1-10]": 0.0, "[11-4]": 7.58}, "highest_hop": 4, "migration_barrier_eV": {"r²SCAN": 0.72, "PBEsol": 0.7, "RPBE": 0.67}}}], "result": {"in the perfect crystal": {"carried_in_r²SCAN_by": "Si in place of Cu, with one Cu vacancy", "activation_energy_eV": {"r²SCAN": 1.82, "PBEsol": 1.87, "RPBE": 1.56}}, "along [1-10]": {"carried_in_r²SCAN_by": "Si in place of Cu, with one Cu vacancy", "activation_energy_eV": {"r²SCAN": 1.13, "PBEsol": 1.13, "RPBE": 0.94}}, "along [11-4]": {"carried_in_r²SCAN_by": "Si in place of Cu, with one Cu vacancy", "activation_energy_eV": {"r²SCAN": 1.39, "PBEsol": 1.35, "RPBE": 1.23}}, "segregation_energy_eV_negative_if_bound": {"r²SCAN": -0.22, "PBEsol": -0.23, "RPBE": -0.2}, "easiest_top_over_the_lowest_state_in_the_perfect_crystal_eV": {"r²SCAN": 0.91, "PBEsol": 0.91, "RPBE": 0.74}, "easiest_direction_less_the_perfect_crystal_eV": {"r²SCAN": -0.68, "PBEsol": -0.73, "RPBE": -0.62}, "agreement": "The methods agree on the sign. In r²SCAN, PBEsol and RPBE the activation energy is lower along the boundary. They span 0.11 eV, or 15% of the largest.", "with_the_segregation_energy_counted": {"about": "That difference plus the segregation energy is the change in the activation energy of the flux of Si, while it's dilute and in equilibrium with the perfect crystal. A strongly bound one soon fills its sites, and then gains less.", "easiest_direction_less_the_perfect_crystal_eV": {"r²SCAN": -0.9, "PBEsol": -0.96, "RPBE": -0.82}, "agreement": "The methods agree on the sign. In r²SCAN, PBEsol and RPBE that flux has a lower activation energy along the boundary. They span 0.14 eV, or 15% of the largest."}, "log10_rates": {"about": "The common logarithm of (kT/h) exp(−E/kT), per second, with that activation energy as E. The prefactor is assumed, and entropies and correlation are left out, so it may be off by a few powers of ten.", "at_100_C": {"easiest direction": {"r²SCAN": -2.4, "PBEsol": -2.4, "RPBE": 0.2, "spread": 2.6}, "perfect crystal": {"r²SCAN": -11.7, "PBEsol": -12.4, "RPBE": -8.2, "spread": 4.2}}, "at_400_C": {"easiest direction": {"r²SCAN": 4.7, "PBEsol": 4.7, "RPBE": 6.1, "spread": 1.4}, "perfect crystal": {"r²SCAN": -0.5, "PBEsol": -0.9, "RPBE": 1.5, "spread": 2.4}}}}, "structures": {"of": "Si in place of Cu, with one Cu vacancy, at the boundary, relaxed in r²SCAN", "cell_A": [[5.0567, 7.5851, 0.0], [-5.0567, 7.5851, 0.0], [0.0, 0.0, 24.3459]], "boundary_at_z_A": 12.17, "symbols": "Cu Cu Cu Cu Cu Cu Cu Cu Cu Cu Cu Cu Cu Cu Cu Cu Cu Cu Cu Cu Cu Cu Cu Cu Cu Cu Cu Cu Cu Cu Cu Cu Cu Cu Cu Cu Cu Cu Cu Cu Cu Cu Cu Cu Cu Cu Cu Cu Cu Cu Cu Cu Cu Cu Cu Cu Cu Cu Cu Cu Cu Cu Cu Cu Cu Cu Cu Cu Cu Cu Cu Cu Cu Cu Cu Cu Cu Cu Cu Cu Cu Cu Cu Cu Cu Cu Cu Cu Cu Cu Cu Cu Cu Cu Cu Cu Cu Cu Cu Cu Cu Cu Cu Cu Cu Cu Cu Cu Cu Cu Cu Cu Cu Cu Cu Cu Cu Cu Cu Cu Cu Cu Cu Cu Cu Cu Cu Cu Cu Cu Cu Cu Cu Cu Cu Cu Cu Cu Cu Cu Cu Cu Cu Cu Cu Cu Cu Cu Cu Cu Cu Cu Cu Cu Cu Cu Cu Cu Si", "lowest_form_A": [[-2.53, 8.45, 0.55], [-1.26, 10.5, 1.05], [-2.53, 12.67, 1.56], [-1.26, 8.88, 22.79], [-2.53, 14.29, 23.3], [-1.26, 12.24, 23.8], [0.0, 0.87, 0.55], [1.26, 2.92, 1.05], [0.0, 5.09, 1.56], [1.26, 1.3, 22.79], [0.0, 6.71, 23.3], [1.26, 4.66, 23.8], [0.0, 8.45, 0.55], [1.26, 10.5, 1.05], [0.0, 12.67, 1.56], [1.26, 8.88, 22.79], [0.0, 14.29, 23.3], [1.26, 12.24, 23.8], [2.53, 8.45, 0.55], [3.79, 10.5, 1.05], [2.53, 12.67, 1.56], [3.79, 8.88, 22.79], [2.53, 14.29, 23.3], [3.79, 12.24, 23.8], [-1.26, 14.73, 2.23], [-2.52, 9.27, 2.87], [-1.26, 11.41, 3.4], [-2.52, 13.5, 4.01], [-1.25, 8.01, 4.64], [-2.52, 10.15, 5.22], [-1.25, 12.25, 5.81], [-2.52, 14.34, 6.42], [-1.25, 8.88, 7.01], [-2.51, 11.0, 7.62], [-1.25, 13.09, 8.23], [-2.51, 15.2, 8.8], [-1.25, 9.74, 9.37], [-2.51, 11.83, 10.14], [-1.24, 13.96, 10.6], [-2.51, 8.57, 11.24], [-2.58, 14.2, 12.7], [-1.32, 12.2, 13.15], [-2.55, 10.01, 13.57], [-1.25, 7.98, 14.36], [-2.55, 13.44, 14.98], [-1.28, 11.32, 15.51], [-2.53, 9.25, 16.09], [-1.28, 14.73, 16.76], [-2.54, 12.6, 17.31], [-1.27, 10.5, 17.92], [-2.54, 8.42, 18.54], [-1.27, 13.89, 19.13], [-2.53, 11.77, 19.69], [-1.27, 9.68, 20.34], [-2.53, 7.6, 20.95], [-1.27, 13.04, 21.47], [-2.53, 10.93, 22.11], [1.27, 7.15, 2.23], [0.01, 1.68, 2.87], [1.27, 3.82, 3.4], [0.01, 5.91, 4.01], [1.27, 0.43, 4.65], [0.01, 2.56, 5.22], [1.28, 4.66, 5.81], [0.02, 6.76, 6.42], [1.28, 1.3, 7.03], [0.02, 3.41, 7.6], [1.29, 5.49, 8.22], [0.02, 7.61, 8.8], [1.27, 2.18, 9.42], [0.05, 4.27, 10.03], [1.28, 6.35, 10.58], [0.08, 0.98, 11.25], [0.02, 6.59, 12.71], [1.18, 4.34, 12.42], [0.01, 2.43, 13.65], [1.26, 0.41, 14.35], [0.01, 5.87, 15.01], [1.26, 3.74, 15.4], [-0.01, 1.65, 16.11], [1.26, 7.15, 16.76], [0.0, 5.02, 17.33], [1.26, 2.92, 17.88], [-0.01, 0.83, 18.55], [1.26, 6.31, 19.13], [-0.0, 4.18, 19.7], [1.26, 2.1, 20.33], [-0.0, 0.01, 20.95], [1.26, 5.46, 21.47], [0.0, 3.34, 22.12], [1.27, 14.73, 2.23], [0.0, 9.27, 2.87], [1.27, 11.41, 3.39], [0.01, 13.5, 4.01], [1.27, 8.01, 4.64], [0.01, 10.15, 5.21], [1.28, 12.26, 5.8], [0.01, 14.35, 6.44], [1.28, 8.88, 6.99], [0.02, 11.0, 7.59], [1.28, 13.11, 8.21], [0.02, 15.22, 8.84], [1.3, 9.72, 9.34], [0.02, 11.87, 10.02], [1.29, 13.96, 10.61], [0.04, 8.46, 11.21], [1.31, 10.52, 11.63], [-0.02, 14.27, 12.7], [1.26, 12.24, 13.24], [0.0, 10.06, 13.7], [1.26, 7.99, 14.35], [-0.03, 13.46, 15.01], [1.26, 11.33, 15.55], [-0.0, 9.24, 16.14], [1.25, 14.74, 16.77], [-0.01, 12.61, 17.34], [1.26, 10.5, 17.93], [-0.0, 8.42, 18.55], [1.26, 13.9, 19.14], [-0.0, 11.77, 19.71], [1.26, 9.68, 20.35], [-0.0, 7.59, 20.95], [1.26, 13.05, 21.48], [-0.0, 10.93, 22.12], [3.8, 14.73, 2.23], [2.53, 9.27, 2.87], [3.8, 11.41, 3.4], [2.54, 13.5, 4.01], [3.8, 8.01, 4.64], [2.54, 10.15, 5.2], [3.81, 12.25, 5.8], [2.54, 14.35, 6.43], [3.8, 8.88, 7.0], [2.54, 11.0, 7.58], [3.82, 13.1, 8.2], [2.55, 15.22, 8.83], [3.82, 9.74, 9.36], [2.55, 11.87, 9.97], [3.81, 13.93, 10.6], [2.6, 8.48, 11.21], [3.84, 10.57, 11.63], [2.53, 14.26, 12.7], [3.8, 12.22, 13.27], [2.54, 10.05, 13.72], [3.77, 7.98, 14.35], [2.52, 13.47, 15.03], [3.8, 11.32, 15.56], [2.52, 9.24, 16.14], [3.79, 14.74, 16.77], [2.52, 12.61, 17.36], [3.79, 10.5, 17.93], [2.52, 8.41, 18.56], [3.79, 13.9, 19.14], [2.53, 11.77, 19.72], [3.79, 9.68, 20.35], [2.53, 7.59, 20.95], [3.79, 13.04, 21.48], [2.53, 10.93, 22.12], [-1.18, 10.48, 11.63]], "top_of_the_easiest_route_A": [[-2.53, 8.45, 0.55], [-1.26, 10.5, 1.05], [-2.53, 12.67, 1.56], [-1.26, 8.88, 22.79], [-2.53, 14.29, 23.3], [-1.26, 12.24, 23.8], [0.0, 0.87, 0.55], [1.26, 2.92, 1.05], [0.0, 5.09, 1.56], [1.26, 1.3, 22.79], [0.0, 6.71, 23.3], [1.26, 4.66, 23.8], [0.0, 8.45, 0.55], [1.26, 10.5, 1.05], [0.0, 12.67, 1.56], [1.26, 8.88, 22.79], [0.0, 14.29, 23.3], [1.26, 12.24, 23.8], [2.53, 8.45, 0.55], [3.79, 10.5, 1.05], [2.53, 12.67, 1.56], [3.79, 8.88, 22.79], [2.53, 14.29, 23.3], [3.79, 12.24, 23.8], [-1.26, 14.74, 2.23], [-2.52, 9.28, 2.87], [-1.26, 11.42, 3.4], [-2.53, 13.52, 4.0], [-1.26, 8.04, 4.65], [-2.52, 10.17, 5.22], [-1.25, 12.28, 5.8], [-2.52, 14.38, 6.4], [-1.27, 8.93, 7.04], [-2.52, 11.05, 7.6], [-1.22, 13.17, 8.16], [-2.52, 15.24, 8.8], [-1.28, 9.8, 9.48], [-2.52, 12.08, 9.89], [-1.23, 14.04, 10.58], [-2.51, 8.36, 11.22], [-2.52, 14.18, 12.67], [-1.22, 12.04, 12.92], [-2.52, 9.94, 13.72], [-1.25, 7.92, 14.38], [-2.52, 13.35, 14.93], [-1.25, 11.27, 15.47], [-2.52, 9.19, 16.14], [-1.27, 14.68, 16.75], [-2.52, 12.56, 17.3], [-1.26, 10.47, 17.91], [-2.52, 8.39, 18.55], [-1.26, 13.86, 19.12], [-2.52, 11.75, 19.69], [-1.26, 9.66, 20.34], [-2.53, 7.58, 20.95], [-1.26, 13.03, 21.47], [-2.53, 10.93, 22.11], [1.26, 7.15, 2.23], [0.0, 1.7, 2.87], [1.27, 3.84, 3.4], [-0.0, 5.93, 4.01], [1.27, 0.46, 4.65], [0.01, 2.58, 5.22], [1.26, 4.69, 5.8], [-0.01, 6.81, 6.41], [1.28, 1.34, 7.04], [0.02, 3.44, 7.63], [1.24, 5.59, 8.16], [-0.03, 7.68, 8.83], [1.3, 2.22, 9.48], [0.06, 4.3, 10.06], [1.25, 6.46, 10.58], [0.07, 0.98, 11.28], [0.02, 6.62, 12.69], [1.24, 4.45, 12.9], [0.0, 2.38, 13.66], [1.26, 0.34, 14.38], [0.04, 5.81, 15.0], [1.26, 3.69, 15.47], [0.0, 1.6, 16.13], [1.28, 7.1, 16.75], [0.01, 4.98, 17.34], [1.26, 2.88, 17.91], [-0.0, 0.8, 18.55], [1.27, 6.28, 19.12], [0.0, 4.16, 19.71], [1.26, 2.08, 20.34], [0.0, -0.01, 20.95], [1.27, 5.45, 21.47], [0.0, 3.34, 22.12], [1.27, 14.74, 2.24], [0.0, 9.28, 2.87], [1.27, 11.42, 3.4], [0.01, 13.52, 4.01], [1.26, 8.03, 4.63], [0.0, 10.17, 5.22], [1.27, 12.27, 5.81], [0.02, 14.39, 6.42], [1.26, 8.9, 7.0], [-0.0, 11.02, 7.63], [1.27, 13.11, 8.22], [0.04, 15.27, 8.83], [1.26, 9.75, 9.36], [-0.04, 11.89, 10.07], [1.28, 13.9, 10.61], [-0.03, 8.57, 11.28], [1.28, 10.58, 11.63], [-0.0, 14.2, 12.69], [1.26, 12.18, 13.3], [0.02, 9.96, 13.66], [1.28, 7.93, 14.34], [-0.03, 13.4, 15.0], [1.27, 11.27, 15.56], [0.01, 9.19, 16.13], [1.26, 14.69, 16.78], [0.0, 12.56, 17.34], [1.27, 10.46, 17.94], [0.01, 8.38, 18.55], [1.26, 13.87, 19.15], [0.0, 11.75, 19.71], [1.27, 9.66, 20.35], [0.0, 7.58, 20.95], [1.26, 13.03, 21.48], [-0.0, 10.92, 22.12], [3.79, 14.74, 2.24], [2.53, 9.28, 2.87], [3.8, 11.42, 3.4], [2.53, 13.52, 4.02], [3.8, 8.03, 4.63], [2.53, 10.16, 5.21], [3.8, 12.27, 5.81], [2.53, 14.38, 6.44], [3.8, 8.9, 7.0], [2.53, 11.01, 7.58], [3.8, 13.12, 8.21], [2.54, 15.22, 8.82], [3.82, 9.75, 9.36], [2.54, 11.86, 9.96], [3.81, 13.9, 10.61], [2.54, 8.53, 11.25], [3.82, 10.58, 11.63], [2.53, 14.17, 12.74], [3.81, 12.18, 13.3], [2.54, 10.0, 13.7], [3.79, 7.93, 14.35], [2.53, 13.42, 15.07], [3.8, 11.27, 15.56], [2.53, 9.19, 16.14], [3.81, 14.69, 16.78], [2.53, 12.57, 17.37], [3.8, 10.46, 17.94], [2.53, 8.38, 18.55], [3.8, 13.87, 19.15], [2.53, 11.74, 19.72], [3.79, 9.66, 20.35], [2.53, 7.57, 20.95], [3.8, 13.03, 21.48], [2.53, 10.92, 22.13], [-2.51, 10.57, 11.52]]}, "notes_on_the_results": {"doubts": ["For Si as an interstitial, or on a site beside an interstitial Cu atom, at the boundary: at its highest point along [1-10] the two sides have sheared by 0.4 Å, which one defect couldn't do to a wide boundary, so that barrier may depend on the cell's width."]}, "run_times": ["search for forms and paths on the learned potential PET-MAD, 20 runs (107 to 161 atoms): 2 to 3,763 s each on 8 vCPUs (AMD EPYC, Intel Xeon).", "search for forms and paths on the learned potential PET-MAD, 2 runs (159 to 161 atoms): 1,938 to 6,404 s each on 16 vCPUs (AMD EPYC, Intel Xeon).", "r²SCAN relaxations of forms, paths and saddles in the DFT code, 38 runs (159 to 161 atoms): 84 to 1,231 s each on 16 vCPUs (AMD EPYC, Intel Xeon, Intel Xeon 6975P-C).", "r²SCAN single point, with a search for lower electronic states, in the DFT code, 15 runs (108 to 161 atoms): 371 to 2,875 s each on 16 vCPUs (AMD EPYC, Intel Xeon).", "PBEsol stresses of the perfect crystal, for its lattice, in the DFT code (1 atoms): 4 s on 16 vCPUs (AMD EPYC).", "PBEsol single point, with a search for lower electronic states, in the DFT code (160 atoms): 22 s on one H200.", "RPBE stresses of the perfect crystal, for its lattice, in the DFT code (1 atoms): 5 s on 16 vCPUs (AMD EPYC).", "RPBE single point, with a search for lower electronic states, in the DFT code (160 atoms): 24 s on one H200.", "PBEsol single point, with a search for lower electronic states, in the DFT code, 8 runs (159 to 161 atoms): 460 to 1,699 s each on 16 vCPUs (AMD EPYC, Intel Xeon).", "RPBE single point, with a search for lower electronic states, in the DFT code, 8 runs (159 to 161 atoms): 468 to 1,751 s each on 16 vCPUs (AMD EPYC, Intel Xeon).", "r²SCAN relaxations of forms, paths and saddles in the DFT code, 5 runs (107 to 108 atoms): 242 to 568 s each on 8 vCPUs (AMD EPYC, Intel Xeon).", "r²SCAN single point, with a search for lower electronic states, in the DFT code, 5 runs (107 to 108 atoms): 30 to 44 s each on one H200.", "PBEsol single point, with a search for lower electronic states, in the DFT code, 5 runs (107 to 108 atoms): 311 to 605 s each on 8 vCPUs (AMD EPYC, Intel Xeon).", "RPBE single point, with a search for lower electronic states, in the DFT code, 5 runs (107 to 108 atoms): 339 to 707 s each on 8 vCPUs (AMD EPYC, Intel Xeon)."]}